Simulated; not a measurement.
{"formula": "HfGeSe6", "space_group": "C2/m", "property": "orbital make-up of the electronic states", "method": {"name": "r²SCAN+rVV10, with Löwdin's projections of the states", "program": "our DFT code", "known_error": "In our tests on 61 crystals, our DFT code and VASP agreed within 0.05 eV on a centre and 1 point on a share nine times in ten, but another choice of orbitals often changes a share by 10 to 60% of itself, and typically moves a centre by 0.1 eV, or by 0.3 for an early metal's d and 0.7 for a metal's p."}, "notes": ["Our DFT code projects the states on free atoms' orbitals, made orthogonal by Löwdin's method, and our own script averages over energy, so counts and shares are approximate.", "A shell's centre is the mean energy of the middle 80% of its filled states, over all its element's atoms, and its marks are the means around their 10% and 90% points. Its count includes its share of the bonds, so a formally empty shell has one too.", "Energies are from the valence-band top, and states are counted down to −17 eV. A shell may have gaps between its marks, so its centre is a mean and needn't be a level. Weight in a distant band can pull a mark far out, and the centre too.", "The shares of the highest filled and the lowest empty state are means over any states that are degenerate with them. Those within 0.3 eV can differ, since a flatter band nearby can outweigh that state.", "The rest of the states lies in shells that aren't named, such as most elements' outer s, or in no orbital, as between the atoms. Most metals' empty p shells aren't projected on, so their neighbours' counts and shares take in part of that weight.", "These states are calculated without spin–orbit coupling, which would split Hf 5d and Se 4p."], "caution": "The crystal's structure or ground state is in some doubt; see the notes after the results.", "structure": {"cell": {"a": 13.458, "b": 3.66, "c": 16.571, "beta": 104.13}, "sites": [["Hf", "4i", 0.2442, 0, 0.2493], ["Ge", "4i", 0.2144, 0, 0.408], ["Se", "4i", 0.1078, 0, 0.0969], ["Se", "4i", 0.1146, 0, 0.6691], ["Se", "4i", 0.1543, 0, 0.8186], ["Se", "4i", 0.3383, 0, 0.9866], ["Se", "4i", 0.3717, 0, 0.5326], ["Se", "4i", 0.4039, 0, 0.7613]], "relaxed_in": "r²SCAN+rVV10", "starting_structure": "a guess, made by putting other elements into a known structure and scaling its cell"}, "values": {"filled_shells": {"Hf 5d": {"electrons_per_atom": 2.9, "centre_eV": null, "lower_mark_eV": null, "upper_mark_eV": -1.1}, "Ge 4s": {"electrons_per_atom": 1.6, "centre_eV": -8.12, "lower_mark_eV": -12.4, "upper_mark_eV": -2.4}, "Ge 4p": {"electrons_per_atom": 2.1, "centre_eV": null, "lower_mark_eV": null, "upper_mark_eV": -1.9}, "Se 4p": {"electrons_per_atom": 4.2, "centre_eV": -3.12, "lower_mark_eV": -6.2, "upper_mark_eV": -1.0}}, "shares_within_0.3_eV_of_the_valence_band_top_percent": {"Se 4p": 86, "Hf 5d": 5, "Ge 4s": 3, "Ge 4p": 1, "the rest": 5}, "shares_within_0.3_eV_of_the_conduction_band_bottom_percent": {"Se 4p": 65, "Ge 4p": 11, "Hf 5d": 6, "Ge 4s": 6, "the rest": 11}, "shares_of_the_highest_filled_state_percent": {"Se 4p": 84, "Hf 5d": 6, "the rest": 9}, "shares_of_the_lowest_empty_state_percent": {"Se 4p": 61, "Ge 4p": 11, "Ge 4s": 8, "Hf 5d": 8, "the rest": 12}}, "ground_state": {"method": "r²SCAN+rVV10", "program": "our DFT code", "energy_above_hull_meV_per_atom": 105, "magnetic_order": "none"}, "notes_on_the_results": {"notes": ["Part of Hf 5d lies far down, among the s bands, which pull its lower mark down to −11.2 eV, and can pull its centre too, which comes out at −3.43 eV, so neither is given as a value.", "Part of Ge 4p lies far down, among the s bands, which pull its lower mark down to −13.1 eV, and can pull its centre too, which comes out at −4.65 eV, so neither is given as a value.", "The remaining notes are on the crystal's structure and ground state.", "The crystal's relaxation moved far from the starting structure.", "In r²SCAN+rVV10, a gap as narrow as this crystal's is often half the real one, or less."]}, "run_times": {"this_property": ["Our DFT code, r²SCAN+rVV10 single point with density of states (16 atoms, 9×9×9 k-mesh, 16×16×16 k-mesh for the density of states): 6.2 min on 16 vCPUs (AMD EPYC)."]}}